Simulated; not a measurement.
{"material": "Fm-3m GeTe(111) on R-3m BaTiF₆(11-20)", "family": "junctions of semiconductors and insulators", "design": {"substrate": "BaTiF6", "film": "GeTe Fm-3m", "fit": 1}, "method": "One abrupt interface between two stoichiometric slabs in vacuum, at 0 K, with the film strained to the substrate. Indices are on the axes of each space group's standard setting. Each crystal was relaxed beforehand in r²SCAN+rVV10 in VASP. The learned potential PET-MAD ranked its faces and endings, and with D3 chose the arrangement, and but for magnetic metals and some other magnets set the film's thinning and inner displacements and each slab's far face, which DFT holds as they are. r²SCAN+rVV10 in our DFT code (PAW, 480 eV, dipole correction) relaxed up to 6 Å on each side of the interface, and the same atoms of each slab alone, for up to three pairs of endings. The values are those of the pair with the highest work of separation less the cost of its two cuts, which is the potential's less what the bare slabs gain in DFT. Band edges are those of the unstrained bulk crystals in HSE06, plus any spin–orbit shift from r²SCAN in VASP, lined up by the atoms' potentials in each slab's middle, and followed to the interface along any field there.", "check_against_measurements": {"summary": "The valence offsets were compared with published measurements on 103 pairs, whatever face was measured, and the conduction offsets on 40, many of them derived from measured gaps. They were 0.91 and 0.93 eV off (root mean square). Half of the valence offsets were within 0.38 eV, but 19 missed by over 1 eV, and the worst by 3.9 eV. Sorted afterwards, those with a face that is said to be made neutral by a partly filled plane, or with a warning of a field, did no better than predicting no change, and those with a gap of over 6 eV were about 1.2 eV off. The work and the dipole are unchecked. About a fifth of the library was added after this comparison: most of its magnets, ordered alloys and semimetals, every crystal of over 24 atoms, and those with Pr, Nd or a noble gas.", "properties": {"valence offset": {"bar": "missed, with a mean error in a change of 0.92 eV, against a bar of 0.35 and 1.76 for predicting no change", "least_change_taken_as_resolved": "0.95 eV"}, "conduction offset": {"bar": "missed, with a mean error in a change of 0.70 eV, against a bar of 0.35 and 1.42 for predicting no change", "least_change_taken_as_resolved": "0.95 eV"}}}, "known_limit": "Our DFT code often warns that a k-mesh, which is shifted off Γ, lacks the crystal's symmetry. For 107 bulk crystals with that warning, the HSE06 gaps were within 0.1 eV of VASP's. Its effect on the slabs is untested.", "warnings": ["Spin–orbit coupling may close or invert GeTe's gap, which these edges don't allow for, so they may be out by a few tenths of an eV.", "Nothing tests how far the two crystals would react in time, or whether this interface could be grown. Other faces, endings or oxygen contents can give very different values."], "caution": "Some of these results are doubtful; see the notes after them.", "substrate": {"formula": "BaTiF6", "space_group": "R-3m", "lattice_lengths_A": [7.346, 7.346, 7.177], "face": "(11-20)", "cells_in_the_ending": 1, "outer_planes_before_relaxing": "F₂, BaTiF₂ at 1.3 Å, F₂ at 2.6 Å", "on_the_relaxed_bare_face": "each element's outermost atom lies at a depth of 0.0 Å for F, 1.2 Å for Ti and 1.4 Å for Ba", "hse06_gap_eV": 6.64, "r2scan_rvv10_gap_without_spin_orbit_coupling_eV": 4.98, "spin_orbit_coupling_included": true, "bare_ionisation_energy_eV": 10.69, "bare_electron_affinity_eV": 4.05}, "film": {"formula": "GeTe", "space_group": "Fm-3m", "lattice_lengths_A": [5.945, 5.945, 5.945], "face": "(111)", "cells_in_the_ending": 2, "outer_planes_before_relaxing": "Ge, Te₂ at 1.7 Å", "on_the_relaxed_bare_face": "each element's outermost atom lies at a depth of 0.0 Å for Ge and 1.3 Å for Te", "note": "The lattice lengths are the unstrained crystal's, and the bare levels the strained film's.", "hse06_gap_eV": 0.28, "r2scan_rvv10_gap_without_spin_orbit_coupling_eV": 0.12, "spin_orbit_coupling_included": true, "bare_ionisation_energy_eV": 4.43, "bare_electron_affinity_eV": 4.15}, "fit": "6 cells of GeTe(111) on 3 of BaTiF₆(11-20), with [1-21] along [0001], in 91.3 Å² and 204 atoms; the film is strained by +0.9% and −1.4% in the plane and +0.3% along its normal", "values": {"valence_offset_eV": 6.2, "conduction_offset_eV": -0.15, "work_of_separation_J_per_m2": 0.21, "shortest_distance_across_A": 2.67, "interface_dipole_eV": -0.06, "alignment": "straddling (type I), with the lower conduction edge in GeTe and the higher valence edge in GeTe"}, "standard_errors": {"valence_offset_eV": 0.2, "conduction_offset_eV": 0.2, "interface_dipole_eV": 0.2}, "definitions": {"valence_offset_eV": "The film's valence edge less the substrate's.", "conduction_offset_eV": "The film's conduction edge less the substrate's.", "work_of_separation_J_per_m2": "The energy to part the interface into two relaxed slabs, with the film still strained.", "shortest_distance_across_A": "The shortest distance between an atom of the substrate and one of the film.", "interface_dipole_eV": "How far joining raises the film's levels against the substrate's, from where a common vacuum level puts them.", "standard_errors": "Rough allowances for tied endings, a field in a slab, charge in r²SCAN's bands or a semimetal's gap on the k-mesh. They aren't statistical, and leave out the method's own error."}, "search": ["the learned potential PET-MAD, with D3's dispersion, relaxed 32 placings, and has a work of separation of 0.36 J/m² for this one", "BaTiF₆ ends, before relaxing and in one cell of its face, in F₂, BaTiF₂ at 1.3 Å, F₂ at 2.6 Å", "GeTe(111) is made neutral by a partly filled outer plane, and ends, before relaxing and in 2 cells of its face, in Ge, Te₂ at 1.7 Å"], "other_endings": [], "bonding": "shortest distance across 2.67 Å (Ge–F, the film's atom first); contacts within 1.17 times their covalent radii and 0.7 Å of both atoms' shortest: none", "structure": {"cell_A": [[3.526, 6.251, 0.0], [-11.082, 6.251, 0.0], [0.0, 0.0, 56.0]], "symbols": "F F Ba Ti F F F F F F Ba Ti F F F F F F Ba Ti F F F F F F Ba Ti F F F F F F Ba Ti F F F F F F Ba Ti F F F F F F Ba Ti F F F F F F Ba Ti F F F F F F Ba Ti F F F F F F Ba Ti F F F F F F Ba Ti F F F F F F Ba Ti F F F F F F Ba Ti F F F F F F Ba Ti F F F F F F Ba Ti F F F F Ge Te Te Ge Ge Te Te Ge Ge Te Te Ge Ge Te Te Ge Ge Te Te Ge Ge Te Te Ge Ge Te Te Ge Ge Te Te Ge Ge Te Te Ge Ge Te Te Ge Ge Te Te Ge Ge Te Te Ge Ge Te Te Ge Ge Te Te Ge Ge Te Te Ge Ge Te Te Ge Ge Te Te Ge Ge Te Te Ge Ge Te Te Ge Ge Te Te Ge Ge Te Te Ge", "substrate_atoms": 120, "positions_from_the_learned_potential_A": [[-6.82, 3.91, 6.55], [-5.6, 8.59, 6.56], [-11.08, 6.25, 7.96], [-4.45, 9.38, 7.74], [-3.58, 7.69, 7.76], [-5.31, 11.06, 7.76], [-5.6, 8.74, 9.12], [-3.29, 10.01, 9.12], [-2.58, 6.87, 10.26], [-9.85, 5.63, 10.27], [-6.88, 9.38, 11.55], [-8.65, 6.25, 11.55], [-7.9, 4.53, 11.55], [-4.52, 7.97, 11.55], [-9.85, 5.63, 12.85], [-2.57, 6.87, 12.85], [-3.24, 9.99, 13.93], [-5.66, 8.76, 13.93], [-7.56, 12.5, 15.23], [-4.45, 9.38, 15.23], [-3.7, 7.66, 15.23], [-5.2, 11.1, 15.23], [-5.66, 8.76, 16.52], [-3.24, 9.99, 16.52], [-2.57, 6.87, 17.6], [-9.85, 5.63, 17.6], [-6.87, 9.38, 18.88], [-8.65, 6.26, 18.86], [-7.89, 4.55, 18.92], [-4.54, 7.95, 18.92], [-9.84, 5.61, 20.19], [-2.6, 6.9, 20.19], [-3.26, 10.02, 21.4], [-5.61, 8.8, 21.4], [-6.19, 6.27, 22.41], [-4.44, 9.42, 22.76], [-3.6, 7.72, 22.76], [-5.29, 11.11, 22.75], [-5.61, 8.64, 23.96], [-6.82, 3.95, 23.97], [-8.17, 10.16, 6.55], [0.61, 2.34, 6.56], [-1.34, 6.25, 7.96], [-9.32, 9.38, 7.74], [-8.45, 7.69, 7.76], [0.9, 4.81, 7.76], [0.62, 2.49, 9.12], [-8.16, 10.01, 9.12], [-7.45, 6.87, 10.26], [-0.11, 5.63, 10.27], [-0.67, 3.13, 11.55], [1.09, 6.25, 11.55], [1.84, 4.53, 11.55], [-9.39, 7.97, 11.55], [-0.12, 5.63, 12.85], [-7.44, 6.87, 12.85], [-8.11, 9.99, 13.93], [0.56, 2.51, 13.93], [-1.34, 6.25, 15.23], [-9.32, 9.38, 15.23], [-8.57, 7.66, 15.23], [1.02, 4.84, 15.23], [0.56, 2.51, 16.52], [-8.11, 9.99, 16.52], [-7.44, 6.87, 17.6], [-0.12, 5.63, 17.6], [-0.68, 3.13, 18.88], [1.09, 6.25, 18.87], [1.85, 4.55, 18.91], [-9.41, 7.96, 18.92], [-0.1, 5.61, 20.2], [-7.46, 6.9, 20.19], [-8.22, 10.06, 21.34], [0.58, 2.48, 21.4], [-11.05, 6.25, 22.41], [1.77, 3.15, 22.69], [-8.43, 7.74, 22.71], [0.81, 4.76, 22.8], [0.68, 2.33, 24.01], [-8.16, 10.2, 23.9], [-1.96, 3.91, 6.55], [-0.74, 8.59, 6.56], [-6.21, 6.25, 7.96], [-3.1, 3.13, 7.74], [-2.24, 1.44, 7.76], [-3.97, 4.81, 7.76], [-4.25, 2.49, 9.12], [-1.95, 3.76, 9.12], [2.29, 6.87, 10.26], [-4.98, 5.63, 10.27], [-2.02, 9.38, 11.55], [-3.78, 6.25, 11.55], [-3.03, 4.53, 11.55], [0.35, 7.97, 11.55], [-4.98, 5.63, 12.85], [2.3, 6.87, 12.85], [-1.9, 3.74, 13.93], [-4.31, 2.51, 13.93], [-6.21, 6.25, 15.23], [-3.11, 3.13, 15.23], [-2.36, 1.41, 15.23], [-3.85, 4.84, 15.23], [-4.31, 2.51, 16.52], [-1.9, 3.74, 16.52], [2.3, 6.87, 17.6], [-4.98, 5.63, 17.6], [-2.02, 9.38, 18.89], [-3.78, 6.25, 18.86], [-3.01, 4.55, 18.94], [0.33, 7.96, 18.91], [-4.96, 5.61, 20.19], [2.27, 6.89, 20.2], [-1.92, 3.73, 21.48], [-4.22, 2.44, 21.39], [-1.4, 6.25, 22.43], [-3.13, 3.08, 22.77], [-2.2, 1.45, 22.84], [-3.97, 4.77, 22.74], [-0.76, 8.56, 23.97], [-2.03, 3.91, 24.09], [-2.97, 7.83, 49.45], [-1.73, 5.72, 48.08], [-5.34, 3.65, 48.07], [-0.5, 7.91, 46.54], [-4.1, 5.86, 46.04], [-2.97, 7.85, 44.49], [-2.88, 3.7, 44.57], [-5.29, 3.75, 42.8], [-5.37, 7.92, 42.8], [-0.5, 7.92, 41.08], [-4.11, 5.84, 41.08], [-2.85, 3.75, 39.36], [-2.94, 7.92, 39.36], [-5.29, 3.75, 37.64], [-5.37, 7.92, 37.64], [-4.11, 5.84, 35.91], [-0.5, 7.92, 35.91], [-2.85, 3.75, 34.19], [-2.94, 7.92, 34.19], [-1.68, 5.84, 32.47], [-5.29, 3.75, 32.47], [-4.07, 5.89, 30.81], [-0.46, 7.98, 30.71], [-2.96, 7.88, 29.21], [-2.86, 3.77, 28.7], [-1.71, 6.04, 27.17], [-5.25, 3.85, 27.2], [-4.13, 5.95, 25.86], [-6.67, 9.92, 49.45], [-5.42, 7.81, 48.08], [-9.03, 5.73, 48.07], [-4.19, 9.99, 46.54], [-7.8, 7.94, 46.04], [-6.67, 9.94, 44.49], [-6.57, 5.78, 44.57], [-8.98, 5.84, 42.8], [2.02, 3.75, 42.8], [-4.2, 10.0, 41.08], [-7.81, 7.92, 41.08], [-6.55, 5.84, 39.36], [-6.63, 10.0, 39.36], [-8.98, 5.84, 37.64], [2.02, 3.75, 37.64], [-7.81, 7.92, 35.91], [-4.2, 10.0, 35.91], [-6.55, 5.84, 34.19], [-6.63, 10.0, 34.19], [-5.37, 7.92, 32.47], [-8.98, 5.84, 32.47], [-7.78, 7.97, 30.81], [-4.14, 10.05, 30.78], [-6.69, 10.0, 29.2], [-6.55, 5.81, 28.8], [-5.29, 8.01, 27.32], [-8.93, 5.87, 27.26], [-7.71, 7.98, 25.92], [0.72, 5.75, 49.45], [1.97, 3.64, 48.08], [-1.65, 1.56, 48.07], [3.2, 5.82, 46.54], [-0.41, 3.77, 46.04], [0.72, 5.77, 44.49], [0.82, 1.62, 44.57], [-1.59, 1.67, 42.8], [-1.68, 5.84, 42.8], [3.19, 5.84, 41.08], [-0.42, 3.75, 41.08], [0.84, 1.67, 39.36], [0.76, 5.84, 39.36], [-1.59, 1.67, 37.64], [-1.68, 5.84, 37.64], [-0.42, 3.75, 35.91], [3.19, 5.84, 35.91], [0.84, 1.67, 34.19], [0.76, 5.84, 34.19], [2.02, 3.75, 32.47], [-1.59, 1.67, 32.47], [-0.37, 3.82, 30.79], [3.21, 5.87, 30.73], [0.73, 5.82, 29.26], [0.86, 1.66, 28.7], [-8.88, 10.05, 27.29], [-1.52, 1.8, 27.11], [-0.36, 3.87, 25.83]], "relaxed_positions_A": [[-6.82, 3.91, 6.55], [-5.6, 8.59, 6.56], [-11.08, 6.25, 7.96], [-4.45, 9.38, 7.74], [-3.58, 7.69, 7.76], [-5.31, 11.06, 7.76], [-5.6, 8.74, 9.12], [-3.29, 10.01, 9.12], [-2.58, 6.87, 10.26], [-9.85, 5.63, 10.27], [-6.88, 9.38, 11.55], [-8.65, 6.25, 11.55], [-7.9, 4.53, 11.55], [-4.52, 7.97, 11.55], [-9.85, 5.63, 12.85], [-2.57, 6.87, 12.85], [-3.24, 9.99, 13.93], [-5.66, 8.76, 13.93], [-7.56, 12.5, 15.23], [-4.45, 9.38, 15.23], [-3.7, 7.66, 15.23], [-5.2, 11.1, 15.23], [-5.66, 8.76, 16.52], [-3.24, 9.99, 16.52], [-2.57, 6.87, 17.6], [-9.85, 5.63, 17.6], [-6.88, 9.38, 18.95], [-8.65, 6.26, 18.88], [-7.9, 4.55, 18.91], [-4.53, 7.97, 18.9], [-9.84, 5.63, 20.19], [-2.59, 6.88, 20.2], [-3.27, 10.03, 21.35], [-5.6, 8.8, 21.35], [-6.19, 6.28, 22.47], [-4.43, 9.42, 22.72], [-3.6, 7.72, 22.69], [-5.28, 11.11, 22.69], [-5.61, 8.66, 23.9], [-6.8, 3.95, 23.91], [-8.17, 10.16, 6.55], [0.61, 2.34, 6.56], [-1.34, 6.25, 7.96], [-9.32, 9.38, 7.74], [-8.45, 7.69, 7.76], [0.9, 4.81, 7.76], [0.62, 2.49, 9.12], [-8.16, 10.01, 9.12], [-7.45, 6.87, 10.26], [-0.11, 5.63, 10.27], [-0.67, 3.13, 11.55], [1.09, 6.25, 11.55], [1.84, 4.53, 11.55], [-9.39, 7.97, 11.55], [-0.12, 5.63, 12.85], [-7.44, 6.87, 12.85], [-8.11, 9.99, 13.93], [0.56, 2.51, 13.93], [-1.34, 6.25, 15.23], [-9.32, 9.38, 15.23], [-8.57, 7.66, 15.23], [1.02, 4.84, 15.23], [0.56, 2.51, 16.52], [-8.11, 9.99, 16.52], [-7.44, 6.87, 17.6], [-0.12, 5.63, 17.6], [-0.68, 3.13, 18.95], [1.09, 6.25, 18.88], [1.84, 4.54, 18.89], [-9.4, 7.96, 18.9], [-0.11, 5.62, 20.2], [-7.44, 6.89, 20.18], [-8.21, 10.07, 21.3], [0.59, 2.48, 21.34], [-11.07, 6.26, 22.48], [1.77, 3.14, 22.67], [-8.43, 7.73, 22.62], [0.84, 4.77, 22.73], [0.66, 2.3, 23.91], [-8.14, 10.18, 23.85], [-1.96, 3.91, 6.55], [-0.74, 8.59, 6.56], [-6.21, 6.25, 7.96], [-3.1, 3.13, 7.74], [-2.24, 1.44, 7.76], [-3.97, 4.81, 7.76], [-4.25, 2.49, 9.12], [-1.95, 3.76, 9.12], [2.29, 6.87, 10.26], [-4.98, 5.63, 10.27], [-2.02, 9.38, 11.55], [-3.78, 6.25, 11.55], [-3.03, 4.53, 11.55], [0.35, 7.97, 11.55], [-4.98, 5.63, 12.85], [2.3, 6.87, 12.85], [-1.9, 3.74, 13.93], [-4.31, 2.51, 13.93], [-6.21, 6.25, 15.23], [-3.11, 3.13, 15.23], [-2.36, 1.41, 15.23], [-3.85, 4.84, 15.23], [-4.31, 2.51, 16.52], [-1.9, 3.74, 16.52], [2.3, 6.87, 17.6], [-4.98, 5.63, 17.6], [-2.02, 9.38, 18.96], [-3.78, 6.25, 18.88], [-3.03, 4.54, 18.92], [0.34, 7.96, 18.89], [-4.99, 5.64, 20.18], [2.28, 6.88, 20.2], [-1.94, 3.72, 21.39], [-4.26, 2.42, 21.32], [-1.4, 6.22, 22.49], [-3.16, 3.08, 22.71], [-2.25, 1.43, 22.75], [-4.0, 4.76, 22.61], [-0.81, 8.56, 23.89], [-2.07, 3.91, 23.97], [-2.96, 7.83, 49.41], [-1.71, 5.72, 48.05], [-5.32, 3.64, 48.04], [-0.48, 7.9, 46.51], [-4.09, 5.86, 46.0], [-2.96, 7.85, 44.46], [-2.86, 3.7, 44.53], [-5.27, 3.75, 42.76], [-5.36, 7.92, 42.76], [-0.49, 7.92, 41.04], [-4.1, 5.83, 41.04], [-2.84, 3.75, 39.32], [-2.92, 7.92, 39.32], [-5.27, 3.75, 37.6], [-5.36, 7.92, 37.6], [-4.1, 5.83, 35.88], [-0.49, 7.92, 35.88], [-2.84, 3.75, 34.16], [-2.92, 7.92, 34.16], [-1.66, 5.83, 32.43], [-5.27, 3.75, 32.43], [-4.07, 5.88, 30.76], [-0.44, 7.99, 30.69], [-2.92, 7.91, 29.23], [-2.86, 3.76, 28.71], [-1.66, 6.03, 27.2], [-5.24, 3.83, 27.2], [-4.12, 5.93, 25.92], [-6.65, 9.92, 49.41], [-5.4, 7.8, 48.05], [-9.02, 5.73, 48.04], [-4.18, 9.99, 46.51], [-7.78, 7.94, 46.0], [-6.65, 9.94, 44.46], [-6.55, 5.78, 44.53], [-8.97, 5.83, 42.76], [2.03, 3.75, 42.76], [-4.18, 10.0, 41.04], [-7.79, 7.92, 41.04], [-6.53, 5.83, 39.32], [-6.61, 10.0, 39.32], [-8.97, 5.83, 37.6], [2.03, 3.75, 37.6], [-7.79, 7.92, 35.88], [-4.18, 10.0, 35.88], [-6.53, 5.83, 34.16], [-6.61, 10.0, 34.16], [-5.36, 7.92, 32.43], [-8.97, 5.83, 32.43], [-7.77, 7.95, 30.77], [-4.14, 10.05, 30.73], [-6.63, 10.01, 29.24], [-6.53, 5.81, 28.78], [-5.28, 8.03, 27.3], [-8.94, 5.87, 27.24], [-7.72, 7.95, 25.98], [0.74, 5.75, 49.41], [1.98, 3.64, 48.05], [-1.63, 1.56, 48.04], [3.21, 5.82, 46.51], [-0.39, 3.77, 46.0], [0.74, 5.77, 44.46], [0.83, 1.61, 44.53], [-1.58, 1.67, 42.76], [-1.66, 5.83, 42.76], [3.21, 5.83, 41.04], [-0.4, 3.75, 41.04], [0.86, 1.67, 39.32], [0.77, 5.83, 39.32], [-1.58, 1.67, 37.6], [-1.66, 5.83, 37.6], [-0.4, 3.75, 35.88], [3.21, 5.83, 35.88], [0.86, 1.67, 34.16], [0.77, 5.83, 34.16], [2.03, 3.75, 32.43], [-1.58, 1.67, 32.43], [-0.37, 3.81, 30.73], [3.23, 5.9, 30.71], [0.79, 5.85, 29.25], [0.86, 1.66, 28.74], [-8.89, 10.09, 27.29], [-1.51, 1.78, 27.14], [-0.3, 3.88, 25.97]], "largest_force_eV_per_A": 0.032}, "notes_on_the_results": {"warnings": ["The slab of BaTiF₆ carries a field, by which its levels are put 0.13 eV lower at the interface than in its middle. The values are less sure for that.", "GeTe's bare levels, and so the dipole, are those of its partly filled plane, and may be far from a real surface's. So may the line-up, where the crystals hardly bond.", "In r²SCAN's narrower gaps the two crystals' bands overlap, so charge that passes between them may make the offsets too small."]}, "run_times": ["structure search with the learned potential PET-MAD and D3 (204 atoms): 514 s on 16 vCPUs (AMD EPYC).", "r²SCAN+rVV10 potentials and edges of a bulk crystal in our DFT code, 2 runs (2 to 8 atoms): 3 to 5 s each on 16 vCPUs (AMD EPYC).", "HSE06 band edges of a bulk crystal in our DFT code, 2 runs (2 to 8 atoms): 5 to 7 s each on 16 vCPUs (AMD EPYC).", "r²SCAN+rVV10 relaxation of a slab in our DFT code, 3 runs (84 to 204 atoms): 105 to 690 s each on 16 vCPUs (Intel Xeon).", "r²SCAN+rVV10 single point of a slab in our DFT code, 3 runs (84 to 204 atoms): 97 to 678 s each on 16 vCPUs (Intel Xeon)."]}